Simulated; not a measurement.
{"material": "P6₃/mmc C(0001) on F-43m GaN(110)", "family": "metals on semiconductors and insulators", "design": {"substrate": "GaN F-43m", "film": "C P6_3/mmc", "fit": 1}, "method": "One abrupt interface between two stoichiometric slabs in vacuum, at 0 K, with the film strained to the substrate. Indices are on the axes of each space group's standard setting. Each crystal was relaxed beforehand in r²SCAN+rVV10 in VASP. The learned potential PET-MAD ranked its faces and endings, and with D3 chose the arrangement, and but for magnetic metals and some other magnets set the film's thinning and inner displacements and each slab's far face, which DFT holds as they are. r²SCAN+rVV10 in our DFT code (PAW, 480 eV, dipole correction) relaxed up to 6 Å on each side of the interface, and the same atoms of each slab alone, for up to three pairs of endings. The values are those of the pair with the highest work of separation less the cost of its two cuts, which is the potential's less what the bare slabs gain in DFT. Band edges are those of the unstrained bulk crystals in HSE06, plus any spin–orbit shift from r²SCAN in VASP, lined up by the atoms' potentials in each slab's middle, and followed to the interface along any field there.", "check_against_measurements": {"summary": "The barriers were compared with published measurements on 249 pairs, whatever face was measured and with a pair's two barriers related by its measured gap, and were 0.45 eV off for electrons and 0.53 for holes (root mean square), with the largest misses on wide gaps. Their differences between two substrates under one metal beat predicting none, though for electrons only narrowly without the gaps of over 5 eV, but those between two metals on one substrate didn't: they were 0.44 eV off against 0.38, though 70% of those measured at 0.2 eV or more had the right sign. The works were compared with those of 62 pairs, mostly from liquid drops on ceramics or glass and then raised by 28% (the median by which the solid metals' calculated surface energies exceed their liquids' measured surface tensions), and were 0.76 J/m² too high on average, most of all on nitrides, SiC and diamond, and their differences were worse than predicting none (1.04 against 0.54 J/m²). The dipole is unchecked. Where two metals' barriers were calculated to differ by 0.65 eV or more, the measured difference was typically a third of that, so a ranking of metals is the calculation's, and may not hold in real contacts. The 25 electron barriers that were calculated at 0.6 eV or less, with 1.5 eV or more for holes, were 0.5 eV too low on average. About a fifth of the library was added after this comparison: most of its magnets, ordered alloys and semimetals, every crystal of over 24 atoms, and those with Pr, Nd or a noble gas. Eleven electron barriers with those metals, seven of them Cr's, were then 0.77 eV off, or 0.43 without Cr on BN, which was 2.2 eV too low. Three more were stopped unfinished.", "properties": {"electron barrier": {"bar": "missed, with an error in a change of substrate of 0.63 eV, against a bar of 0.40 and 1.31 for predicting no change", "least_change_taken_as_resolved": "0.65 eV"}, "hole barrier": {"bar": "missed, with an error in a change of substrate of 0.80 eV, against a bar of 0.40 and 1.71 for predicting no change", "least_change_taken_as_resolved": "0.8 eV"}}, "failed": {"a barrier's change between two metals on one substrate": "an error of 0.44 eV, against a bar of 0.40 and 0.38 for predicting no change", "work of separation": "an error in a change of 1.04 J/m², against a bar of 0.45 and 0.54 for predicting no change"}}, "known_limit": "Against measurements of liquid metals on crystals with a gap, this method's works of separation did worse than predicting no change. They are those of ideal, clean faces, and can be many times the measured ones, above all on diamond, SiC and nitrides. Our DFT code often warns that a k-mesh, which is shifted off Γ, lacks the crystal's symmetry. For 107 bulk crystals with that warning, the HSE06 gaps were within 0.1 eV of VASP's. Its effect on the slabs is untested.", "warnings": ["Nothing tests how far the two crystals would react in time, or whether this interface could be grown. Other faces, endings or oxygen contents can give very different values."], "caution": "Some of these results are doubtful; see the notes after them.", "substrate": {"formula": "GaN", "space_group": "F-43m", "lattice_lengths_A": [4.497, 4.497, 4.497], "face": "(110)", "cells_in_the_ending": 1, "outer_planes_before_relaxing": "GaN, GaN at 1.6 Å", "on_the_relaxed_bare_face": "each element's outermost atom lies at a depth of 0.0 Å for N and 0.2 Å for Ga", "hse06_gap_eV": 3.0, "r2scan_rvv10_gap_without_spin_orbit_coupling_eV": 2.14, "spin_orbit_coupling_included": true, "bare_ionisation_energy_eV": 6.66, "bare_electron_affinity_eV": 3.66}, "film": {"formula": "C", "space_group": "P6_3/mmc", "lattice_lengths_A": [2.456, 2.456, 6.64], "face": "(0001)", "cells_in_the_ending": 1, "outer_planes_before_relaxing": "C₂, C₂ at 3.3 Å", "note": "The lattice lengths are the unstrained crystal's, and the bare levels the strained film's.", "bare_work_function_eV": 4.27}, "fit": "11 cells of C(0001) on 4 of GaN(110), with [5-4-10] along [1-10], in 57.2 Å² and 184 atoms; the film is strained by +3.0% and −3.4% in the plane and +0.1% along its normal", "values": {"electron_barrier_eV": 1.06, "hole_barrier_eV": 1.95, "work_of_separation_J_per_m2": 0.38, "shortest_distance_across_A": 3.11, "interface_dipole_eV": -0.45}, "standard_errors": {"electron_barrier_eV": 0.09, "hole_barrier_eV": 0.09, "interface_dipole_eV": 0.09}, "definitions": {"electron_barrier_eV": "The substrate's conduction edge less the Fermi level.", "hole_barrier_eV": "The Fermi level less the substrate's valence edge.", "work_of_separation_J_per_m2": "The energy to part the interface into two relaxed slabs, with the film still strained.", "shortest_distance_across_A": "The shortest distance between an atom of the substrate and one of the film.", "interface_dipole_eV": "How far joining raises the film's levels against the substrate's, from where a common vacuum level puts them.", "standard_errors": "Rough allowances for tied endings, a field in a slab, charge in r²SCAN's bands or a semimetal's gap on the k-mesh. They aren't statistical, and leave out the method's own error."}, "search": ["the learned potential PET-MAD, with D3's dispersion, relaxed 32 placings, and has a work of separation of 0.29 J/m² for this one", "GaN ends, before relaxing and in one cell of its face, in GaN, GaN at 1.6 Å", "C ends, before relaxing and in one cell of its face, in C₂, C₂ at 3.3 Å"], "other_endings": [], "bonding": "shortest distance across 3.11 Å (C–N, the film's atom first); contacts within 1.17 times their covalent radii and 0.7 Å of both atoms' shortest: none", "structure": {"cell_A": [[6.359, 0.0, 0.0], [0.0, 8.993, 0.0], [0.0, 0.0, 44.8]], "symbols": "Ga N Ga N Ga N Ga N Ga N Ga N Ga N Ga N Ga N Ga N Ga N Ga N Ga N Ga N Ga N Ga N Ga N Ga N Ga N Ga N Ga N Ga N Ga N Ga N Ga N Ga N Ga N Ga N Ga N Ga N Ga N Ga N Ga N Ga N Ga N Ga N Ga N Ga N Ga N Ga N Ga N Ga N Ga N Ga N Ga N Ga N Ga N Ga N C C C C C C C C C C C C C C C C C C C C C C C C C C C C C C C C C C C C C C C C C C C C C C C C C C C C C C C C C C C C C C C C C C C C C C C C C C C C C C C C C C C C C C C C", "substrate_atoms": 96, "positions_from_the_learned_potential_A": [[1.59, 2.47, 7.13], [3.18, 3.36, 6.9], [0.0, 0.02, 8.46], [1.59, 1.12, 8.5], [1.59, 2.26, 10.11], [0.0, 3.38, 10.08], [0.0, 0.0, 11.67], [1.59, 1.12, 11.67], [1.59, 2.25, 13.26], [0.0, 3.37, 13.26], [3.18, 0.0, 14.85], [1.59, 1.12, 14.85], [1.59, 2.25, 16.44], [3.18, 3.37, 16.44], [0.0, 0.0, 18.03], [1.59, 1.12, 18.03], [1.59, 2.25, 19.62], [6.36, 3.37, 19.62], [6.36, 0.0, 21.18], [1.59, 1.13, 21.21], [1.59, 2.26, 22.83], [6.36, 3.36, 22.8], [6.35, 0.21, 24.16], [1.58, 1.1, 24.38], [1.59, 6.96, 7.13], [3.18, 7.86, 6.9], [0.0, 4.51, 8.46], [1.59, 5.61, 8.5], [1.59, 6.75, 10.11], [0.0, 7.88, 10.08], [0.0, 4.5, 11.67], [1.59, 5.62, 11.67], [1.59, 6.74, 13.26], [0.0, 7.87, 13.26], [3.18, 4.5, 14.85], [1.59, 5.62, 14.85], [1.59, 6.74, 16.44], [3.18, 7.87, 16.44], [0.0, 4.5, 18.03], [1.59, 5.62, 18.03], [1.59, 6.74, 19.62], [6.36, 7.86, 19.62], [6.36, 4.5, 21.18], [1.59, 5.62, 21.21], [1.59, 6.75, 22.83], [6.36, 7.85, 22.8], [6.36, 4.71, 24.16], [1.59, 5.61, 24.38], [4.77, 2.47, 7.13], [0.0, 3.36, 6.9], [3.18, 0.02, 8.46], [4.77, 1.12, 8.5], [4.77, 2.26, 10.11], [3.18, 3.38, 10.08], [3.18, 0.0, 11.67], [4.77, 1.12, 11.67], [4.77, 2.25, 13.26], [3.18, 3.37, 13.26], [6.36, 0.0, 14.85], [4.77, 1.12, 14.85], [4.77, 2.25, 16.44], [6.36, 3.37, 16.44], [3.18, 0.0, 18.03], [4.77, 1.12, 18.03], [4.77, 2.25, 19.62], [3.18, 3.37, 19.62], [3.18, 0.0, 21.18], [4.77, 1.13, 21.21], [4.77, 2.26, 22.83], [3.18, 3.36, 22.8], [3.17, 0.21, 24.16], [4.76, 1.1, 24.38], [4.77, 6.96, 7.13], [0.0, 7.86, 6.9], [3.18, 4.51, 8.46], [4.77, 5.61, 8.5], [4.77, 6.75, 10.11], [3.18, 7.88, 10.08], [3.18, 4.5, 11.67], [4.77, 5.62, 11.67], [4.77, 6.74, 13.26], [3.18, 7.87, 13.26], [6.36, 4.5, 14.85], [4.77, 5.62, 14.85], [4.77, 6.74, 16.44], [6.36, 7.87, 16.44], [3.18, 4.5, 18.03], [4.77, 5.62, 18.03], [4.77, 6.74, 19.62], [3.18, 7.87, 19.62], [3.18, 4.5, 21.18], [4.77, 5.62, 21.21], [4.77, 6.75, 22.83], [3.18, 7.85, 22.8], [3.18, 4.71, 24.17], [4.77, 5.6, 24.38], [1.42, 2.5, 37.9], [2.78, 2.23, 37.9], [1.34, 2.48, 34.35], [1.71, 1.12, 34.35], [1.4, 2.5, 30.88], [2.76, 2.23, 30.88], [1.29, 2.48, 27.45], [1.67, 1.12, 27.46], [3.15, 0.87, 37.9], [4.51, 0.6, 37.9], [3.07, 0.85, 34.35], [3.45, 8.48, 34.35], [3.14, 0.87, 30.88], [4.5, 0.6, 30.88], [3.03, 0.85, 27.45], [3.4, 8.48, 27.43], [5.47, 1.69, 37.9], [0.47, 1.42, 37.9], [5.39, 1.67, 34.35], [5.76, 0.3, 34.35], [5.45, 1.68, 30.88], [0.45, 1.41, 30.88], [5.34, 1.67, 27.45], [5.72, 0.3, 27.44], [2.58, 7.41, 37.9], [3.94, 7.14, 37.9], [2.5, 7.39, 34.35], [2.87, 6.02, 34.35], [2.56, 7.41, 30.88], [3.92, 7.14, 30.88], [2.45, 7.39, 27.43], [2.83, 6.03, 27.45], [4.89, 8.23, 37.9], [6.25, 7.96, 37.9], [4.81, 8.21, 34.35], [5.18, 6.84, 34.35], [4.87, 8.22, 30.88], [6.23, 7.95, 30.88], [4.77, 8.21, 27.43], [5.14, 6.84, 27.44], [0.84, 0.05, 37.9], [2.2, 8.77, 37.9], [0.76, 0.03, 34.35], [1.14, 7.66, 34.35], [0.83, 0.05, 30.88], [2.19, 8.77, 30.88], [0.72, 0.03, 27.44], [1.09, 7.66, 27.43], [2.0, 4.96, 37.9], [3.36, 4.69, 37.9], [1.92, 4.94, 34.35], [2.29, 3.57, 34.35], [1.98, 4.96, 30.88], [3.34, 4.68, 30.88], [1.87, 4.94, 27.45], [2.24, 3.57, 27.44], [4.31, 5.77, 37.9], [5.67, 5.5, 37.9], [4.23, 5.75, 34.35], [4.6, 4.39, 34.35], [4.29, 5.77, 30.88], [5.65, 5.5, 30.88], [4.19, 5.76, 27.45], [4.56, 4.39, 27.44], [0.26, 6.59, 37.9], [1.62, 6.32, 37.9], [0.18, 6.57, 34.35], [0.56, 5.21, 34.35], [0.25, 6.59, 30.88], [1.61, 6.32, 30.88], [0.14, 6.57, 27.43], [0.51, 5.21, 27.44], [3.73, 3.32, 37.9], [5.09, 3.05, 37.9], [3.65, 3.3, 34.35], [4.03, 1.94, 34.35], [3.72, 3.32, 30.88], [5.08, 3.05, 30.88], [3.61, 3.3, 27.44], [3.98, 1.94, 27.45], [6.04, 4.14, 37.9], [1.05, 3.87, 37.9], [5.96, 4.12, 34.35], [6.34, 2.75, 34.35], [6.03, 4.14, 30.88], [1.03, 3.87, 30.88], [5.92, 4.12, 27.44], [6.29, 2.75, 27.44]], "relaxed_positions_A": [[1.59, 2.47, 7.13], [3.18, 3.36, 6.9], [0.0, 0.02, 8.46], [1.59, 1.12, 8.5], [1.59, 2.26, 10.11], [0.0, 3.38, 10.08], [0.0, 0.0, 11.67], [1.59, 1.12, 11.67], [1.59, 2.25, 13.26], [0.0, 3.37, 13.26], [3.18, 0.0, 14.85], [1.59, 1.12, 14.85], [1.59, 2.25, 16.44], [3.18, 3.37, 16.44], [0.0, 0.0, 18.03], [1.59, 1.12, 18.03], [1.59, 2.25, 19.62], [6.36, 3.37, 19.62], [6.36, 0.01, 21.19], [1.59, 1.13, 21.21], [1.59, 2.26, 22.84], [6.36, 3.36, 22.81], [6.36, 0.21, 24.19], [1.59, 1.12, 24.4], [1.59, 6.96, 7.13], [3.18, 7.86, 6.9], [0.0, 4.51, 8.46], [1.59, 5.61, 8.5], [1.59, 6.75, 10.11], [0.0, 7.88, 10.08], [0.0, 4.5, 11.67], [1.59, 5.62, 11.67], [1.59, 6.74, 13.26], [0.0, 7.87, 13.26], [3.18, 4.5, 14.85], [1.59, 5.62, 14.85], [1.59, 6.74, 16.44], [3.18, 7.87, 16.44], [0.0, 4.5, 18.03], [1.59, 5.62, 18.03], [1.59, 6.74, 19.62], [6.36, 7.87, 19.62], [6.36, 4.5, 21.19], [1.59, 5.63, 21.21], [1.59, 6.76, 22.84], [6.36, 7.86, 22.81], [6.36, 4.7, 24.19], [1.59, 5.61, 24.4], [4.77, 2.47, 7.13], [0.0, 3.36, 6.9], [3.18, 0.02, 8.46], [4.77, 1.12, 8.5], [4.77, 2.26, 10.11], [3.18, 3.38, 10.08], [3.18, 0.0, 11.67], [4.77, 1.12, 11.67], [4.77, 2.25, 13.26], [3.18, 3.37, 13.26], [6.36, 0.0, 14.85], [4.77, 1.12, 14.85], [4.77, 2.25, 16.44], [6.36, 3.37, 16.44], [3.18, 0.0, 18.03], [4.77, 1.12, 18.03], [4.77, 2.25, 19.62], [3.18, 3.37, 19.62], [3.18, 0.01, 21.2], [4.77, 1.13, 21.21], [4.77, 2.26, 22.84], [3.18, 3.36, 22.8], [3.18, 0.21, 24.19], [4.77, 1.12, 24.4], [4.77, 6.96, 7.13], [0.0, 7.86, 6.9], [3.18, 4.51, 8.46], [4.77, 5.61, 8.5], [4.77, 6.75, 10.11], [3.18, 7.88, 10.08], [3.18, 4.5, 11.67], [4.77, 5.62, 11.67], [4.77, 6.74, 13.26], [3.18, 7.87, 13.26], [6.36, 4.5, 14.85], [4.77, 5.62, 14.85], [4.77, 6.74, 16.44], [6.36, 7.87, 16.44], [3.18, 4.5, 18.03], [4.77, 5.62, 18.03], [4.77, 6.74, 19.62], [3.18, 7.87, 19.62], [3.18, 4.5, 21.19], [4.77, 5.63, 21.21], [4.77, 6.76, 22.84], [3.18, 7.86, 22.81], [3.18, 4.7, 24.18], [4.77, 5.61, 24.4], [1.42, 2.49, 37.73], [2.78, 2.22, 37.73], [1.34, 2.47, 34.17], [1.72, 1.1, 34.17], [1.4, 2.49, 30.84], [2.76, 2.22, 30.84], [1.31, 2.48, 27.49], [1.68, 1.11, 27.51], [3.16, 0.85, 37.73], [4.52, 0.58, 37.73], [3.08, 0.83, 34.17], [3.45, 8.46, 34.17], [3.13, 0.86, 30.84], [4.49, 0.59, 30.84], [3.04, 0.84, 27.49], [3.42, 8.47, 27.48], [5.47, 1.67, 37.73], [0.47, 1.4, 37.73], [5.39, 1.65, 34.17], [5.76, 0.28, 34.17], [5.45, 1.68, 30.84], [0.45, 1.4, 30.84], [5.36, 1.66, 27.5], [5.73, 0.3, 27.5], [2.58, 7.39, 37.73], [3.94, 7.12, 37.73], [2.5, 7.37, 34.17], [2.87, 6.01, 34.17], [2.55, 7.4, 30.84], [3.91, 7.13, 30.84], [2.47, 7.38, 27.48], [2.84, 6.02, 27.5], [4.89, 8.21, 37.73], [6.25, 7.94, 37.73], [4.81, 8.19, 34.17], [5.19, 6.82, 34.17], [4.86, 8.22, 30.84], [6.22, 7.95, 30.84], [4.78, 8.2, 27.48], [5.15, 6.84, 27.49], [0.84, 0.03, 37.73], [2.21, 8.76, 37.73], [0.76, 0.01, 34.17], [1.14, 7.64, 34.17], [0.82, 0.04, 30.84], [2.18, 8.76, 30.84], [0.73, 0.03, 27.5], [1.11, 7.65, 27.48], [2.0, 4.94, 37.73], [3.36, 4.67, 37.73], [1.92, 4.92, 34.17], [2.3, 3.55, 34.17], [1.97, 4.95, 30.84], [3.34, 4.67, 30.84], [1.89, 4.93, 27.51], [2.26, 3.57, 27.5], [4.31, 5.76, 37.73], [5.67, 5.49, 37.73], [4.23, 5.74, 34.17], [4.61, 4.37, 34.17], [4.29, 5.76, 30.84], [5.65, 5.49, 30.84], [4.2, 5.75, 27.51], [4.57, 4.38, 27.5], [0.27, 6.57, 37.73], [1.63, 6.3, 37.73], [0.19, 6.56, 34.17], [0.56, 5.19, 34.17], [0.24, 6.58, 30.84], [1.6, 6.31, 30.84], [0.15, 6.57, 27.5], [0.53, 5.2, 27.5], [3.74, 3.3, 37.73], [5.1, 3.03, 37.73], [3.66, 3.28, 34.17], [4.03, 1.92, 34.17], [3.71, 3.31, 30.84], [5.07, 3.04, 30.84], [3.62, 3.29, 27.49], [4.0, 1.93, 27.5], [6.05, 4.12, 37.73], [1.05, 3.85, 37.73], [5.97, 4.1, 34.17], [6.34, 2.74, 34.17], [6.02, 4.13, 30.84], [1.02, 3.86, 30.84], [5.93, 4.11, 27.49], [6.31, 2.75, 27.49]], "largest_force_eV_per_A": 0.145}, "notes_on_the_results": {"warnings": ["C has few states at its Fermi level, which its faces, strain or doping can therefore move, and it's calculated without spin–orbit coupling. On this k-mesh its slab shows a gap of 0.18 eV, within which that level is unsure, and the standard errors allow half of it."]}, "run_times": ["structure search with the learned potential PET-MAD and D3 (184 atoms): 863 s on 16 vCPUs (AMD EPYC).", "r²SCAN+rVV10 potentials and edges of a bulk crystal in our DFT code (2 atoms): 6 s on 16 vCPUs (AMD EPYC).", "HSE06 band edges of a bulk crystal in our DFT code (2 atoms): 4 s on 16 vCPUs (AMD EPYC).", "r²SCAN+rVV10 relaxation of a slab in our DFT code, 3 runs (88 to 184 atoms): 252 to 463 s each on 16 vCPUs (AMD EPYC, Intel Xeon).", "r²SCAN+rVV10 single point of a slab in our DFT code, 2 runs (96 to 184 atoms): 146 to 441 s each on 60 vCPUs (AMD EPYC, Intel Xeon).", "r²SCAN+rVV10 single point of a slab in our DFT code (88 atoms): 162 s on 16 vCPUs (Intel Xeon)."]}